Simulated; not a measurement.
{"series": "Wet etching by HF with H₃O⁺, with 3 further water molecules: Si–OSiH₃, with OH or F on the centre", "what_changes": "the number of F groups on the centre", "about": "These values are gathered from the members' own records, and the series may have further members that aren't given here. A pair of members is compared in the methods that have both. The methods disagree on it if two put it in opposite orders, each by more than any stated margin, and it's otherwise too close to tell if one is within that margin. Signs are counted likewise. A percentage is null where the mean size is within the margin. Agreement between methods doesn't show that they're right.", "quantities": [{"quantity": "the free-energy barrier at 25 °C, in kJ/mol, as the largest rise from the separate reactants, their complex or an intermediate", "methods_and_checks": ["Each cluster is a free molecule, whose name gives the bond that breaks after a dash, or as atoms 1 and 2 of its SMILES, and one step's rate isn't a film's etch rate. The functionals' values are def2-TZVPD single points by PySCF 2.15.1, in SMD water unless another continuum is named, on B3LYP-D4's structures, which a learned potential proposed, and with B3LYP-D4's vibrations. Any CCSD(T) is Psi4 1.11's DLPNO, with MP2's correction to the basis limit and ωB97M-V's solvation. The separate reactants are the cluster alone, and the etchant with its waters, each at 1 mol/L but for water, which is pure. Every method's barrier is along the path whose top is the lowest found by ωB97M-V, though it may start from a minimum beside that path, and every method's highest free energy is on that same path, which needn't be the lowest by the other methods. These calculations missed their check against measurements. ωB97M-V's barriers are 13 kJ/mol (17%) off on average for molecules in water, and order 49 of 53 clearly different pairs rightly, but its differences are about as far off as the measured ones are large. Against films' etch rates it's 27 kJ/mol (30%) off for Si, Ge and their compounds, and 44 (54%) too low for metals' oxides. It orders only 24 of 35 clear pairs of films rightly, and wrongly makes nitride faster than silica in dilute HF, and Ge slower than Si in H₂O₂.", "The etchant's parts start together, and the cost of bringing them together from a dilute bath is left out."], "members": [{"member": "Si(OH)₃–OSiH₃", "note": "Associative. Its zero leaves out the coming together of HF and H₃O⁺ from a dilute bath, whose free energy is +21 kJ/mol by ωB97M-V at 1 mol/L, from three waters round each.", "ωB97M-V": 62.5, "PBE0-D3(BJ)": 65.8, "r²SCAN-D4": 60.1, "LC-ωPBE-D3(BJ)": 67.4, "CCSD(T)": 70.0, "ωB97M-V in C-PCM": 73.5}, {"member": "Si(OH)₂F–OSiH₃", "note": "Associative. Its zero leaves out the coming together of HF and H₃O⁺ from a dilute bath, whose free energy is +21 kJ/mol by ωB97M-V at 1 mol/L, from three waters round each.", "ωB97M-V": 53.1, "PBE0-D3(BJ)": 58.4, "r²SCAN-D4": 53.2, "LC-ωPBE-D3(BJ)": 59.1, "CCSD(T)": 60.2, "ωB97M-V in C-PCM": 68.8}, {"member": "Si(OH)F₂–OSiH₃", "note": "Associative. Its zero leaves out the coming together of HF and H₃O⁺ from a dilute bath, whose free energy is +21 kJ/mol by ωB97M-V at 1 mol/L, from three waters round each.", "ωB97M-V": 45.9, "PBE0-D3(BJ)": 52.1, "r²SCAN-D4": 43.7, "LC-ωPBE-D3(BJ)": 53.3, "CCSD(T)": 53.6, "ωB97M-V in C-PCM": 58.2}, {"member": "SiF₃–OSiH₃", "note": "Associative. Its zero leaves out the coming together of HF and H₃O⁺ from a dilute bath, whose free energy is +21 kJ/mol by ωB97M-V at 1 mol/L, from three waters round each. Its record lists a doubt.", "ωB97M-V": 42.4, "PBE0-D3(BJ)": 54.6, "r²SCAN-D4": 45.7, "LC-ωPBE-D3(BJ)": 55.2, "CCSD(T)": 46.7, "ωB97M-V in C-PCM": 54.1}], "agreement": {"margin": 4.0, "all methods": {"on_each_member's_sign": {"agree": 4, "disagree": 0}, "on_each_pair's_order": {"agree": 4, "disagree": 0, "too_close_to_tell": 2}}, "PBE0-D3(BJ) against ωB97M-V": {"on_each_member's_sign": {"agree": 4, "disagree": 0}, "on_each_pair's_order": {"agree": 4, "disagree": 0, "too_close_to_tell": 2}, "mean_difference": 6.75, "mean_absolute_difference_as_percent_of_the_mean_size": 13.2, "mean_absolute_difference_in_changes_between_members_as_percent_of_their_mean_size": 40.9}, "r²SCAN-D4 against ωB97M-V": {"on_each_member's_sign": {"agree": 4, "disagree": 0}, "on_each_pair's_order": {"agree": 5, "disagree": 0, "too_close_to_tell": 1}, "mean_difference": -0.3, "mean_absolute_difference_as_percent_of_the_mean_size": 3.9, "mean_absolute_difference_in_changes_between_members_as_percent_of_their_mean_size": 28.7}, "LC-ωPBE-D3(BJ) against ωB97M-V": {"on_each_member's_sign": {"agree": 4, "disagree": 0}, "on_each_pair's_order": {"agree": 4, "disagree": 0, "too_close_to_tell": 2}, "mean_difference": 7.78, "mean_absolute_difference_as_percent_of_the_mean_size": 15.3, "mean_absolute_difference_in_changes_between_members_as_percent_of_their_mean_size": 37.2}, "CCSD(T) against ωB97M-V": {"on_each_member's_sign": {"agree": 4, "disagree": 0}, "on_each_pair's_order": {"agree": 5, "disagree": 0, "too_close_to_tell": 1}, "mean_difference": 6.65, "mean_absolute_difference_as_percent_of_the_mean_size": 13.0, "mean_absolute_difference_in_changes_between_members_as_percent_of_their_mean_size": 15.7}, "ωB97M-V in C-PCM against ωB97M-V": {"on_each_member's_sign": {"agree": 4, "disagree": 0}, "on_each_pair's_order": {"agree": 5, "disagree": 0, "too_close_to_tell": 1}, "mean_difference": 12.7, "mean_absolute_difference_as_percent_of_the_mean_size": 24.9, "mean_absolute_difference_in_changes_between_members_as_percent_of_their_mean_size": 21.8}}}, {"quantity": "the path's highest free energy above the separate reactants at 25 °C, in kJ/mol", "methods_and_checks": ["Each cluster is a free molecule, whose name gives the bond that breaks after a dash, or as atoms 1 and 2 of its SMILES, and one step's rate isn't a film's etch rate. The functionals' values are def2-TZVPD single points by PySCF 2.15.1, in SMD water unless another continuum is named, on B3LYP-D4's structures, which a learned potential proposed, and with B3LYP-D4's vibrations. Any CCSD(T) is Psi4 1.11's DLPNO, with MP2's correction to the basis limit and ωB97M-V's solvation. The separate reactants are the cluster alone, and the etchant with its waters, each at 1 mol/L but for water, which is pure. Every method's barrier is along the path whose top is the lowest found by ωB97M-V, though it may start from a minimum beside that path, and every method's highest free energy is on that same path, which needn't be the lowest by the other methods. These calculations missed their check against measurements. ωB97M-V's barriers are 13 kJ/mol (17%) off on average for molecules in water, and order 49 of 53 clearly different pairs rightly, but its differences are about as far off as the measured ones are large. Against films' etch rates it's 27 kJ/mol (30%) off for Si, Ge and their compounds, and 44 (54%) too low for metals' oxides. It orders only 24 of 35 clear pairs of films rightly, and wrongly makes nitride faster than silica in dilute HF, and Ge slower than Si in H₂O₂.", "The etchant's parts start together, and the cost of bringing them together from a dilute bath is left out."], "members": [{"member": "Si(OH)₃–OSiH₃", "ωB97M-V": 62.5, "PBE0-D3(BJ)": 65.8, "r²SCAN-D4": 60.1, "LC-ωPBE-D3(BJ)": 67.4, "CCSD(T)": 70.0, "ωB97M-V in C-PCM": 73.5}, {"member": "Si(OH)₂F–OSiH₃", "ωB97M-V": 53.1, "PBE0-D3(BJ)": 58.4, "r²SCAN-D4": 53.2, "LC-ωPBE-D3(BJ)": 59.1, "CCSD(T)": 60.2, "ωB97M-V in C-PCM": 68.8}, {"member": "Si(OH)F₂–OSiH₃", "ωB97M-V": 45.9, "PBE0-D3(BJ)": 52.1, "r²SCAN-D4": 43.7, "LC-ωPBE-D3(BJ)": 53.3, "CCSD(T)": 53.6, "ωB97M-V in C-PCM": 58.2}, {"member": "SiF₃–OSiH₃", "ωB97M-V": 42.4, "PBE0-D3(BJ)": 54.6, "r²SCAN-D4": 45.7, "LC-ωPBE-D3(BJ)": 55.2, "CCSD(T)": 46.7, "ωB97M-V in C-PCM": 54.1}], "agreement": {"margin": 4.0, "all methods": {"on_each_member's_sign": {"agree": 4, "disagree": 0}, "on_each_pair's_order": {"agree": 4, "disagree": 0, "too_close_to_tell": 2}}, "PBE0-D3(BJ) against ωB97M-V": {"on_each_member's_sign": {"agree": 4, "disagree": 0}, "on_each_pair's_order": {"agree": 4, "disagree": 0, "too_close_to_tell": 2}, "mean_difference": 6.75, "mean_absolute_difference_as_percent_of_the_mean_size": 13.2, "mean_absolute_difference_in_changes_between_members_as_percent_of_their_mean_size": 40.9}, "r²SCAN-D4 against ωB97M-V": {"on_each_member's_sign": {"agree": 4, "disagree": 0}, "on_each_pair's_order": {"agree": 5, "disagree": 0, "too_close_to_tell": 1}, "mean_difference": -0.3, "mean_absolute_difference_as_percent_of_the_mean_size": 3.9, "mean_absolute_difference_in_changes_between_members_as_percent_of_their_mean_size": 28.7}, "LC-ωPBE-D3(BJ) against ωB97M-V": {"on_each_member's_sign": {"agree": 4, "disagree": 0}, "on_each_pair's_order": {"agree": 4, "disagree": 0, "too_close_to_tell": 2}, "mean_difference": 7.78, "mean_absolute_difference_as_percent_of_the_mean_size": 15.3, "mean_absolute_difference_in_changes_between_members_as_percent_of_their_mean_size": 37.2}, "CCSD(T) against ωB97M-V": {"on_each_member's_sign": {"agree": 4, "disagree": 0}, "on_each_pair's_order": {"agree": 5, "disagree": 0, "too_close_to_tell": 1}, "mean_difference": 6.65, "mean_absolute_difference_as_percent_of_the_mean_size": 13.0, "mean_absolute_difference_in_changes_between_members_as_percent_of_their_mean_size": 15.7}, "ωB97M-V in C-PCM against ωB97M-V": {"on_each_member's_sign": {"agree": 4, "disagree": 0}, "on_each_pair's_order": {"agree": 5, "disagree": 0, "too_close_to_tell": 1}, "mean_difference": 12.7, "mean_absolute_difference_as_percent_of_the_mean_size": 24.9, "mean_absolute_difference_in_changes_between_members_as_percent_of_their_mean_size": 21.8}}}]}